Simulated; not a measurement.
{"formula": "IBr2", "space_group": "P-1", "property": "Bader charges", "method": {"name": "r²SCAN+rVV10, with Bader's analysis of the density", "program": "our DFT code", "known_error": "In our tests on over 100 crystals, our DFT code's and VASP's mean charges of an element differed by 0.01 e in the median, and by about 0.3 e at most, in perchlorates, where our DFT code's match a calculation with all the electrons."}, "notes": ["Sites are numbered by element in the order of the structure's list, and are given only where an element's atoms differ by 0.05 e or more.", "A Bader charge is not an oxidation state: in a salt it's usually smaller, and in an alloy it also counts how the atoms share the space.", "Our own script averages the atoms' charges, and gives any maximum of the density on a bond between two like atoms of a non-metal or metalloid to those atoms.", "The values leave out spin–orbit coupling.", "The remaining notes are on the crystal's structure and ground state.", "With spin–orbit coupling a gap in r²SCAN+rVV10 is usually too narrow, so it needn't be nearer the real one than the gap without."], "caution": "The crystal's structure or ground state is in some doubt; see the notes after the results.", "structure": {"cell": {"a": 7.717, "b": 7.75, "c": 7.799, "alpha": 91.64, "beta": 106.91, "gamma": 99.9}, "sites": [["I", "2i", 0.0372, 0.4498, 0.2628], ["I", "2i", 0.4446, 0.7786, 0.1709], ["Br", "2i", 0.1116, 0.8754, 0.8547], ["Br", "2i", 0.22, 0.8033, 0.3927], ["Br", "2i", 0.3121, 0.3223, 0.5607], ["Br", "2i", 0.3749, 0.2673, 0.0558]], "relaxed_in": "r²SCAN+rVV10", "starting_structure": "a guess, made by putting other elements into another crystal's structure, and relaxing or resizing it with learned potentials"}, "values": {"mean_charges_e": {"I": 0.51, "Br": -0.26}, "charges_of_unlike_sites_e": {"I1": 0.35, "I2": 0.67, "Br1": -0.26, "Br2": -0.31, "Br3": -0.16, "Br4": -0.3}, "mean_basin_volumes_Å3": {"I": 34.2, "Br": 37.4}}, "ground_state": {"method": "r²SCAN+rVV10", "program": "our DFT code", "energy_above_hull_meV_per_atom": 5, "magnetic_order": "none"}, "notes_on_the_results": {"notes": ["The remaining notes are on the crystal's structure and ground state.", "Learned potentials relaxed some other structures of this formula and put them higher, and DFT didn't calculate them, so one may still be lower.", "In our tests on crystals of molecules, so narrow a gap in r²SCAN+rVV10 was typically 25 to 40% narrower than HSE06's, which may itself be too narrow."]}, "run_times": {"this_property": ["Our DFT code, r²SCAN+rVV10 single point with Bader charges (12 atoms, 96 k-points): 25 s on 16 vCPUs (Intel Xeon)."]}}